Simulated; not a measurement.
{"formula": "Lu7YO12", "space_group": "I2_12_12_1", "property": "band gap", "method": {"name": "HSE06, without phonons or spin–orbit coupling, but for the values that name the coupling", "program": "dft"}, "notes": ["The change that spin–orbit coupling makes to the gap is from HSE06 made self-consistent with it."], "structure": {"cell": {"a": 10.386, "b": 10.392, "c": 10.393}, "sites": [["Lu", "4a", 0.2159, 0, 0.25], ["Lu", "4a", 0.718, 0, 0.25], ["Lu", "4b", 0.25, 0.2831, 0], ["Lu", "4b", 0.25, 0.7843, 0], ["Lu", "4c", 0, 0.25, 0.2169], ["Lu", "8d", 0.0008, 0.4998, 0.4985], ["Y", "4c", 0, 0.25, 0.7176], ["O", "8d", 0.0972, 0.1418, 0.3698], ["O", "8d", 0.0993, 0.3604, 0.8722], ["O", "8d", 0.1296, 0.4019, 0.1426], ["O", "8d", 0.1312, 0.0945, 0.6393], ["O", "8d", 0.1413, 0.1302, 0.0976], ["O", "8d", 0.1431, 0.3704, 0.5971]], "relaxed_in": "r²SCAN", "starting_structure": "a guess, made by putting other elements into another crystal's structure, and relaxing or resizing it with learned potentials"}, "values": {"band_gap_eV": 5.36, "gap_type": "direct", "valence_top_at": "Γ", "conduction_bottom_at": "Γ", "least_direct_gap_eV": 5.36, "band_gap_with_spin_orbit_eV": 5.33, "least_direct_gap_with_spin_orbit_eV": 5.33}, "ground_state": {"method": "r²SCAN", "program": "dft", "energy_above_hull_meV_per_atom": 2, "band_gap_eV": 4.12, "magnetic_order": "none"}, "notes_on_the_results": {"on_the_method": {"known_error": "In our tests on crystals other than halides to which it gave 4 to 6 eV, HSE06 missed 14 measured band gaps by 0.4 eV on average, nearly always too narrow, and 28 edges of absorption by as much, either way."}}, "run_times": {"this_property": ["HSE06 single point with band energies (40 atoms, 16 k-points, bands at 3 k-points): 1.8 min on 32 vCPUs (AMD EPYC).", "HSE06 single point with band energies (40 atoms, 2×2×2 k-mesh, bands at 1 k-point): 68 s on 16 vCPUs (AMD EPYC).", "r²SCAN+SOC single point with band energies (40 atoms, 16 k-points, with a search for the band edges over many further k-points): 2.0 min on 16 vCPUs (AMD EPYC).", "HSE06+SOC single point with band energies (40 atoms, 2×2×2 k-mesh, bands at 1 k-point): 27 min on 8 vCPUs (Intel Xeon).", "Together these used 5.4 vCPU-hours."]}}